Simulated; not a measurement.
{"title": "Ordered monolayers of R–COOH (R = 1H,1H,2H,2H-perfluorodecyl) on bare hexagonal La₂O₃(0001)", "method": "Plane-wave PAW DFT in VASP 6.6.1, at 0 K with no vibrations. rev-vdW-DF2 relaxed the structures, and r²SCAN+rVV10, optB88-vdW and BEEF-vdW are single points on those. The three vdW-DFs use VASP's recommended PAW datasets at 500 eV, and r²SCAN+rVV10 harder ones at 600 eV. The single points have real-space projectors, a dipole correction and on a metal a finer mesh of k-points than the relaxations. Smearing is Gaussian, of 0.15 eV on a metal and otherwise 0.03, and energies are extrapolated to none. At each density, rigid molecules with extended chains were packed from random starts, the learned potential PET-MAD-S with D3 relaxed and varied the best of those, and DFT relaxed the lowest few. The free molecule is the lowest of up to four conformers, with its chain extended. A second search on the potential began from the lowest arrangements of the heads and their protons that it had found with ethyl tails.", "known_errors": "This kind of calculation missed our marks against measured monolayers, each of which was compared at its measured density, or else at the one with the lowest energy per molecule. For 33 layers the change of work function was off by 0.5 to 0.6 eV (69 to 87%, by the functional), mostly too negative, which is about as poor as guessing one value. Only 8 of those were measured from a clean face, and there rev-vdW-DF2 was off by 0.4 eV (56%). The tilts of 22 were off by 23° (109%), mostly too large. The thicknesses of 13 were off by 18%, and the densities of 18 by 19%, both mostly too small. The energies are unchecked. A second, harder search of 55 random layers found a packing over 0.1 eV lower for 3 of them, by up to 0.3 eV (16%). It moved their changes of work function, which depend strongly on the packing, by about 0.14 eV (12%) on average, and by up to 1.6 eV. Finer k-points moved 16 layers' energies by at most 0.02 eV (0.3% on average). The layer is a perfect crystal with at most three molecules in its cell, on a flat face. So small a cell can space the heads unevenly, which overstates a layer's crowding. A real layer has disordered chains, domains and pinholes, and may rebuild the face, as thiolates do on Cu, Ag and Au by binding adatoms. The search started from the stated form of the head, with acidic protons free to move, so another form may be lower. No barrier to forming the layer, or to its falling apart, was calculated. The energies leave out the entropy that a gas loses on binding, and any solvent, so they don't by themselves say which density forms. ", "face": {"name": "bare hexagonal La₂O₃(0001)", "made": "The slab was cut from the bulk crystal, with 2 layers of five planes, of which the lowest is held. Its back is bare and relaxed. It keeps the lattice constants of r²SCAN+rVV10, and was relaxed again in each layer's own cell."}, "molecule": {"formula": "C₁₁H₅F₁₇O₂", "smiles": "OC(=O)CCC(F)(F)C(F)(F)C(F)(F)C(F)(F)C(F)(F)C(F)(F)C(F)(F)C(F)(F)F", "R": "1H,1H,2H,2H-perfluorodecyl"}, "equation": "R–COOH → RCOO* + H*", "notation": "* marks what is on the face, and a negative energy is downhill from the clean face and the gas. The H* is on one of the face's anions. A tilt is from the face's normal, and the thickness runs from the clean face's highest atom to each molecule's highest, both other than H, and is averaged over the cell's molecules. The change of work function is that of the vacuum level over the face, against that under the slab. It leaves out band bending.", "layers": [{"molecules_per_nm²": 3.74, "area_per_molecule_Å²": 26.7, "molecules_in_the_cell": 2, "k_points": "2×3", "energy_of_the_equation_per_molecule_eV": {"rev-vdW-DF2": -2.62, "r²SCAN+rVV10": -2.97, "optB88-vdW": -3.22, "BEEF-vdW": -2.67}, "energy_per_area_in_rev-vdW-DF2_eV_per_nm²": -9.8, "change_of_work_function_eV": {"rev-vdW-DF2": 1.41, "r²SCAN+rVV10": 1.5, "optB88-vdW": 1.43, "BEEF-vdW": 1.55}, "tilt_of_each_tail_degrees": [17, 17], "thickness_Å": 15.6, "gauche_bonds_within_the_cell's_tails": 0, "each_molecule's_bonds_to_the_face_Å": ["O–La 2.65, O–La 2.65, O–La 2.87, O–La 2.88", "O–La 2.59, O–La 2.67, O–La 2.68, O–La 3.30"], "packings_relaxed_with_the_potential": 480, "DFT's_other_packings_above_it_eV_per_molecule": [0.16, 0.33], "notes_on_the_results": {"doubts": ["One of the face's O has moved by 2.5 Å under the layer, and the values include that change of the face."]}}, {"molecules_per_nm²": 2.99, "area_per_molecule_Å²": 33.4, "molecules_in_the_cell": 2, "k_points": "2×3", "energy_of_the_equation_per_molecule_eV": {"rev-vdW-DF2": -2.44, "r²SCAN+rVV10": -2.83, "optB88-vdW": -3.04, "BEEF-vdW": -2.43}, "energy_per_area_in_rev-vdW-DF2_eV_per_nm²": -7.3, "change_of_work_function_eV": {"rev-vdW-DF2": -0.04, "r²SCAN+rVV10": 0.01, "optB88-vdW": -0.03, "BEEF-vdW": 0.06}, "tilt_of_each_tail_degrees": [45, 40], "thickness_Å": 12.8, "gauche_bonds_within_the_cell's_tails": 1, "each_molecule's_bonds_to_the_face_Å": ["O–La 2.62, O–La 2.65, O–La 2.85, O–La 3.26", "O–La 2.68, O–La 2.69, O–La 2.87, O–La 2.91"], "packings_relaxed_with_the_potential": 414, "DFT's_other_packings_above_it_eV_per_molecule": [0.04, 0.09], "notes_on_the_results": {"doubts": ["One of the face's O has moved by 1.1 Å under the layer, and the values include that change of the face."]}}, {"molecules_per_nm²": 2.49, "area_per_molecule_Å²": 40.1, "molecules_in_the_cell": 1, "k_points": "3×3", "energy_of_the_equation_per_molecule_eV": {"rev-vdW-DF2": -2.53, "r²SCAN+rVV10": -2.88, "optB88-vdW": -3.12, "BEEF-vdW": -2.49}, "energy_per_area_in_rev-vdW-DF2_eV_per_nm²": -6.3, "change_of_work_function_eV": {"rev-vdW-DF2": 0.44, "r²SCAN+rVV10": 0.49, "optB88-vdW": 0.45, "BEEF-vdW": 0.52}, "tilt_of_each_tail_degrees": [52], "thickness_Å": 10.9, "gauche_bonds_within_the_cell's_tails": 0, "each_molecule's_bonds_to_the_face_Å": ["O–La 2.63, O–La 2.74, O–La 2.76, O–La 2.94"], "packings_relaxed_with_the_potential": 203, "DFT's_other_packings_above_it_eV_per_molecule": [0.11, 0.13], "notes_on_the_results": {"doubts": ["One of the face's O has moved by 1.1 Å under the layer, and the values include that change of the face."]}}], "between_the_densities": {"molecules_per_nm²_with_the_lowest_energy_per_molecule": {"rev-vdW-DF2": 3.74, "r²SCAN+rVV10": 3.74, "optB88-vdW": 3.74, "BEEF-vdW": 3.74}, "one_density_is_within_0.05_eV_of_the_lowest_in_every_method": true, "energy_of_each_added_molecule_eV": {"from 2.49 to 2.99 per nm²": {"rev-vdW-DF2": -2.0, "r²SCAN+rVV10": -2.6, "optB88-vdW": -2.7, "BEEF-vdW": -2.1}, "from 2.99 to 3.74 per nm²": {"rev-vdW-DF2": -3.3, "r²SCAN+rVV10": -3.5, "optB88-vdW": -3.9, "BEEF-vdW": -3.6}}, "note": "An added molecule's energy is a small difference between two layers, which magnifies their errors several times."}, "structure_of_one_layer": {"molecules_per_nm²": 2.99, "cell_Å": [[-9.822, 3.402, 0.0], [0.0, -6.805, 0.0], [0.0, 0.0, 42.0]], "atoms_Å": ["O -3.93 -2.27 1.00 held", "La -5.89 -1.14 1.60 held", "O -3.93 0.00 3.11 held", "La -3.93 -2.27 4.59 held", "O -5.90 -1.14 5.24 held", "O -3.86 -2.28 7.11", "La -5.87 -1.14 7.70", "O -0.02 0.49 9.18", "La -3.84 -2.42 10.65", "O -5.69 -1.20 11.77", "O -5.89 1.13 1.00 held", "La -7.86 2.27 1.60 held", "O -5.90 -3.40 3.11 held", "La -5.90 1.13 4.59 held", "O -7.86 2.27 5.24 held", "O -5.97 1.15 7.06", "La -7.88 2.32 7.75", "O -2.07 -3.88 9.42", "La -6.00 1.06 10.68", "O -8.05 2.13 10.23", "O -0.00 -2.27 1.00 held", "La -1.97 -1.14 1.60 held", "O -0.00 0.00 3.11 held", "La -0.00 -2.27 4.59 held", "O -1.97 -1.14 5.24 held", "O -0.01 -2.22 7.20", "La -1.95 -1.07 7.77", "O -5.58 -3.40 9.35", "La -0.02 -2.53 10.94", "O -1.90 -1.25 10.28", "O -1.97 -5.67 1.00 held", "La -3.93 -4.54 1.60 held", "O -1.97 -3.40 3.11 held", "La -1.97 -5.67 4.59 held", "O -3.93 -4.54 5.24 held", "O -1.99 -5.70 6.99", "La -3.95 -4.58 7.70", "O -7.62 -0.48 9.41", "La -1.80 -5.77 10.78", "O -3.97 -4.73 11.70", "O -7.86 -2.27 1.00 held", "La -0.00 -4.54 1.60 held", "O -7.86 0.00 3.11 held", "La -7.86 -2.27 4.59 held", "O -0.00 -4.54 5.24 held", "O -7.83 -2.30 7.00", "La -0.00 -4.57 7.69", "O -4.28 0.07 9.27", "La -7.88 -2.38 10.76", "O 0.07 -4.73 11.63", "O -0.74 -1.07 13.04", "C -1.65 -1.86 13.46", "O -2.25 -2.71 12.71", "C -2.00 -1.89 14.94", "C -2.09 -0.53 15.63", "C -3.41 0.14 15.34", "F -4.50 -0.63 15.71", "F -3.54 0.33 13.96", "C -3.57 1.55 15.98", "F -2.39 2.20 15.78", "F -4.56 2.23 15.31", "C -3.92 1.59 17.51", "F -5.20 1.16 17.66", "F -3.08 0.73 18.18", "C -3.74 3.01 18.15", "F -2.41 3.32 18.15", "F -4.39 3.92 17.37", "C -4.26 3.14 19.63", "F -5.56 2.73 19.69", "F -3.50 2.32 20.41", "C -4.19 4.60 20.21", "F -2.92 5.07 20.08", "F -5.03 5.40 19.47", "C -4.62 4.73 21.71", "F -5.89 4.26 21.86", "F -3.78 3.98 22.48", "C -4.59 6.19 22.28", "F -3.35 6.72 22.20", "F -4.96 6.14 23.58", "F -5.45 6.99 21.62", "H -1.21 -2.47 15.43", "H -2.93 -2.45 15.06", "H -1.29 0.13 15.28", "H -1.99 -0.65 16.71", "O -6.83 2.94 12.74", "C -7.42 1.98 13.34", "O -7.65 0.85 12.80", "C -7.83 2.16 14.79", "C -7.94 3.63 15.21", "C -8.20 3.74 16.70", "F -7.15 3.18 17.40", "F -9.33 3.02 17.06", "C -8.40 5.19 17.22", "F -7.24 5.89 16.98", "F -9.41 5.77 16.48", "C -8.78 5.32 18.74", "F -10.06 4.84 18.89", "F -7.94 4.55 19.48", "C -8.73 6.78 19.31", "F -7.44 7.23 19.23", "F -9.52 7.57 18.52", "C -9.21 6.93 20.80", "F -10.50 6.49 20.89", "F -8.42 6.13 21.58", "C -9.14 8.39 21.36", "F -7.87 8.86 21.25", "F -9.97 9.18 20.60", "C -9.58 8.54 22.86", "F -10.86 8.09 23.01", "F -8.75 7.78 23.64", "C -9.53 10.00 23.42", "F -8.27 10.48 23.42", "F -9.99 9.97 24.69", "F -10.32 10.83 22.70", "H -7.06 1.65 15.40", "H -8.77 1.62 14.95", "H -8.76 4.13 14.66", "H -7.01 4.17 14.99", "H -3.91 -4.54 12.66", "H -5.86 -1.24 12.73"]}, "run_times": ["rev-vdW-DF2 relaxation of a molecule in VASP, with the learned potential PET-MAD-S choosing the steps, 2 runs (35 atoms): 858 to 1,319 s each on 32 vCPUs (AMD EPYC).", "single points of a molecule in VASP, in rev-vdW-DF2, optB88-vdW, BEEF-vdW (35 atoms): 770 s on 32 vCPUs (Intel Xeon).", "single points of a molecule in VASP, in r²SCAN+rVV10 (35 atoms): 726 s on 32 vCPUs (AMD EPYC).", "search over packings with the learned potential PET-MAD-S and D3, 14 runs (62 to 120 atoms): 438 to 1,707 s each on 32 vCPUs (AMD EPYC, Intel Xeon).", "rev-vdW-DF2 relaxation in VASP, with the learned potential PET-MAD-S choosing the steps, 9 runs (65 to 120 atoms): 1,535 to 4,537 s each on 32 vCPUs (AMD EPYC).", "rev-vdW-DF2 relaxation in VASP, with the learned potential PET-MAD-S choosing the steps, 6 runs (30 to 50 atoms): 611 to 3,543 s each on 16 vCPUs (AMD EPYC, Intel Xeon).", "single points in VASP, in rev-vdW-DF2, optB88-vdW, BEEF-vdW, 3 runs (65 to 120 atoms): 990 to 2,039 s each on 32 vCPUs (AMD EPYC).", "single points in VASP, in r²SCAN+rVV10, 6 runs (30 to 120 atoms): 899 to 6,018 s each on 32 vCPUs (AMD EPYC, Intel Xeon).", "single points in VASP, in rev-vdW-DF2, with spin, 3 runs (65 to 120 atoms): 876 to 1,987 s each on 32 vCPUs (AMD EPYC).", "single points in VASP, in rev-vdW-DF2, optB88-vdW, BEEF-vdW, 3 runs (30 to 50 atoms): 1,137 to 2,136 s each on 16 vCPUs (AMD EPYC, Intel Xeon).", "search over packings with the learned potential PET-MAD-S and D3, 7 runs (41 to 65 atoms): 153 to 395 s each on 16 vCPUs (AMD EPYC, Intel Xeon)."]}